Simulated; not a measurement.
{"series": "The 180° wall on (010), with the tetragonal pattern reversed and the polar layers in register, which is locally Pbca, moving so that the threefold oxygens pass through the cations' plane, into the next tetrahedron along c, in Hf₀.₅Zr₀.₅O₂ (ordered, in planes that alternate along c), a bulk crystal strained across its polar axis, by +1% in both directions, with c relaxed, as in a film, with a defect at (0.25, 0.75, 0.25) of the non-polar parent's cell, in a supercell of 168 sites", "what_changes": "the defect", "about": "These values are gathered from the members' own records, and the series may have further members that aren't given here. A pair of members is compared in the methods that have both. The methods disagree on it if two put it in opposite orders, each by more than any stated margin, and it's otherwise too close to tell if one is within that margin. Signs are counted likewise. A percentage is null where the mean size is within the margin. Agreement between methods doesn't show that they're right.", "quantities": [{"quantity": "the defect's binding energy to the wall, in eV", "methods_and_checks": ["Plane-wave PAW DFT at 0 K in the DFT code. The structures are r²SCAN+rVV10's, and the other methods are single points on those, scaled to their own lattices. No measured binding energy was found. In cells of 1.5 to 2.25 times the area, those of 54 cases in wurtzites changed on average by 7% of their mean size (one more took another form), three in PbTiO₃ by 27% and nine in HfO₂ by 23%."], "members": [{"member": "N in place of O, with a charge of −1", "r²SCAN+rVV10": 0.057, "r²SCAN": 0.063, "PBEsol": 0.056, "LDA": 0.051, "HSE06": 0.066}, {"member": "a vacancy of O, neutral", "r²SCAN+rVV10": 0.012, "r²SCAN": 0.011, "PBEsol": 0.017, "LDA": 0.02, "HSE06": 0.008}, {"member": "a vacancy of O, with a charge of +2", "r²SCAN+rVV10": -0.001, "r²SCAN": 0.0, "PBEsol": -0.001, "LDA": -0.001, "HSE06": -0.001}], "agreement": {"margin": 0.02, "all methods": {"on_each_member's_sign": {"agree": 1, "disagree": 0, "too_close_to_tell": 2}, "on_each_pair's_order": {"agree": 2, "disagree": 0, "too_close_to_tell": 1}}, "r²SCAN against r²SCAN+rVV10": {"on_each_member's_sign": {"agree": 1, "disagree": 0, "too_close_to_tell": 2}, "on_each_pair's_order": {"agree": 2, "disagree": 0, "too_close_to_tell": 1}, "mean_difference": 0.002, "mean_absolute_difference_as_percent_of_the_mean_size": 11.4, "mean_absolute_difference_in_changes_between_members_as_percent_of_their_mean_size": 12.1}, "PBEsol against r²SCAN+rVV10": {"on_each_member's_sign": {"agree": 1, "disagree": 0, "too_close_to_tell": 2}, "on_each_pair's_order": {"agree": 2, "disagree": 0, "too_close_to_tell": 1}, "mean_difference": 0.00133, "mean_absolute_difference_as_percent_of_the_mean_size": 8.6, "mean_absolute_difference_in_changes_between_members_as_percent_of_their_mean_size": 10.3}, "LDA against r²SCAN+rVV10": {"on_each_member's_sign": {"agree": 1, "disagree": 0, "too_close_to_tell": 2}, "on_each_pair's_order": {"agree": 2, "disagree": 0, "too_close_to_tell": 1}, "mean_difference": 0.000667, "mean_absolute_difference_as_percent_of_the_mean_size": 20.0, "mean_absolute_difference_in_changes_between_members_as_percent_of_their_mean_size": 24.1}, "HSE06 against r²SCAN+rVV10": {"on_each_member's_sign": {"agree": 1, "disagree": 0, "too_close_to_tell": 2}, "on_each_pair's_order": {"agree": 2, "disagree": 0, "too_close_to_tell": 1}, "mean_difference": 0.00167, "mean_absolute_difference_as_percent_of_the_mean_size": 18.6, "mean_absolute_difference_in_changes_between_members_as_percent_of_their_mean_size": 22.4}}}, {"quantity": "the barrier of the step through the defect, as the mean of its two directions, less the clean wall's, in eV", "methods_and_checks": ["Plane-wave PAW DFT at 0 K in the DFT code. The structures are r²SCAN+rVV10's, and the other methods are single points on those, scaled to their own lattices. These barriers are for a periodic cell, and none has been checked against a measurement. In AlN eight defects' effects on one changed by 100% of their mean size, on average, in a cell of twice the area."], "members": [{"member": "N in place of O, with a charge of −1", "note": "Switching carries the defect along, and a wall that leaves it behind wasn't calculated.", "r²SCAN+rVV10": 0.022, "r²SCAN": 0.034, "PBEsol": 0.025, "LDA": 0.012, "HSE06": 0.035}, {"member": "a vacancy of O, neutral", "note": "Switching carries the defect along, and a wall that leaves it behind wasn't calculated.", "r²SCAN+rVV10": -0.029, "r²SCAN": -0.024, "PBEsol": -0.029, "LDA": -0.041, "HSE06": -0.037}, {"member": "a vacancy of O, with a charge of +2", "note": "Switching carries the defect along, and a wall that leaves it behind wasn't calculated.", "r²SCAN+rVV10": 0.223, "r²SCAN": 0.188, "PBEsol": 0.19, "LDA": 0.236, "HSE06": 0.16}], "agreement": {"margin": 0.02, "all methods": {"on_each_member's_sign": {"agree": 2, "disagree": 0, "too_close_to_tell": 1}, "on_each_pair's_order": {"agree": 3, "disagree": 0}}, "r²SCAN against r²SCAN+rVV10": {"on_each_member's_sign": {"agree": 3, "disagree": 0}, "on_each_pair's_order": {"agree": 3, "disagree": 0}, "mean_difference": -0.006, "mean_absolute_difference_as_percent_of_the_mean_size": 19.0, "mean_absolute_difference_in_changes_between_members_as_percent_of_their_mean_size": 18.7}, "PBEsol against r²SCAN+rVV10": {"on_each_member's_sign": {"agree": 3, "disagree": 0}, "on_each_pair's_order": {"agree": 3, "disagree": 0}, "mean_difference": -0.01, "mean_absolute_difference_as_percent_of_the_mean_size": 13.1, "mean_absolute_difference_in_changes_between_members_as_percent_of_their_mean_size": 14.3}, "LDA against r²SCAN+rVV10": {"on_each_member's_sign": {"agree": 2, "disagree": 0, "too_close_to_tell": 1}, "on_each_pair's_order": {"agree": 3, "disagree": 0}, "mean_difference": -0.003, "mean_absolute_difference_as_percent_of_the_mean_size": 12.8, "mean_absolute_difference_in_changes_between_members_as_percent_of_their_mean_size": 9.9}, "HSE06 against r²SCAN+rVV10": {"on_each_member's_sign": {"agree": 3, "disagree": 0}, "on_each_pair's_order": {"agree": 3, "disagree": 0}, "mean_difference": -0.0193, "mean_absolute_difference_as_percent_of_the_mean_size": 30.7, "mean_absolute_difference_in_changes_between_members_as_percent_of_their_mean_size": 30.2}}}, {"quantity": "the highest climb to pass the defect, in the harder direction, less the clean wall's barrier, in eV", "methods_and_checks": ["Plane-wave PAW DFT at 0 K in the DFT code. The structures are r²SCAN+rVV10's, and the other methods are single points on those, scaled to their own lattices. These barriers are for a periodic cell, and none has been checked against a measurement. In AlN eight defects' effects on one changed by 100% of their mean size, on average, in a cell of twice the area."], "members": [{"member": "N in place of O, with a charge of −1", "note": "Switching carries the defect along, and a wall that leaves it behind wasn't calculated.", "r²SCAN+rVV10": 0.088, "r²SCAN": 0.099, "PBEsol": 0.087, "LDA": 0.08, "HSE06": 0.106}, {"member": "a vacancy of O, neutral", "note": "Switching carries the defect along, and a wall that leaves it behind wasn't calculated.", "r²SCAN+rVV10": 0.053, "r²SCAN": 0.048, "PBEsol": 0.043, "LDA": 0.048, "HSE06": 0.04}, {"member": "a vacancy of O, with a charge of +2", "note": "Switching carries the defect along, and a wall that leaves it behind wasn't calculated.", "r²SCAN+rVV10": 0.331, "r²SCAN": 0.329, "PBEsol": 0.282, "LDA": 0.33, "HSE06": 0.329}], "agreement": {"margin": 0.02, "all methods": {"on_each_member's_sign": {"agree": 3, "disagree": 0}, "on_each_pair's_order": {"agree": 3, "disagree": 0}}, "r²SCAN against r²SCAN+rVV10": {"on_each_member's_sign": {"agree": 3, "disagree": 0}, "on_each_pair's_order": {"agree": 3, "disagree": 0}, "mean_difference": 0.00133, "mean_absolute_difference_as_percent_of_the_mean_size": 3.8, "mean_absolute_difference_in_changes_between_members_as_percent_of_their_mean_size": 5.8}, "PBEsol against r²SCAN+rVV10": {"on_each_member's_sign": {"agree": 3, "disagree": 0}, "on_each_pair's_order": {"agree": 3, "disagree": 0}, "mean_difference": -0.02, "mean_absolute_difference_as_percent_of_the_mean_size": 12.7, "mean_absolute_difference_in_changes_between_members_as_percent_of_their_mean_size": 17.3}, "LDA against r²SCAN+rVV10": {"on_each_member's_sign": {"agree": 3, "disagree": 0}, "on_each_pair's_order": {"agree": 3, "disagree": 0}, "mean_difference": -0.00467, "mean_absolute_difference_as_percent_of_the_mean_size": 3.0, "mean_absolute_difference_in_changes_between_members_as_percent_of_their_mean_size": 2.5}, "HSE06 against r²SCAN+rVV10": {"on_each_member's_sign": {"agree": 3, "disagree": 0}, "on_each_pair's_order": {"agree": 3, "disagree": 0}, "mean_difference": 0.001, "mean_absolute_difference_as_percent_of_the_mean_size": 7.0, "mean_absolute_difference_in_changes_between_members_as_percent_of_their_mean_size": 11.2}}}]}